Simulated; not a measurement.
{"material": "amorphous Si₆₁Al₂₉Sc₁₀ oxynitride with 24% N", "family": "silicate, aluminate and oxynitride glasses", "design": {"Al": 29, "Mg": 0, "Sr": 0, "La": 0, "Y": 0, "Sc": 10, "Ta": 0, "Ti": 0, "nitrogen": 24}, "nominal_atomic_percent": {"Si": 23.36, "Al": 11.1, "Sc": 3.83, "O": 46.9, "N": 14.81}, "method": "One small cell of this glass, which a learned potential quenched from the melt. r²SCAN in the DFT code relaxed the atoms without spin, in a cell whose volume the potential had set, and HSE06 was run on the result. A gap lies between a cell's highest filled and lowest empty levels at Γ, so tail and defect states count. The formation energy is from the elements' crystals and O₂ and N₂ molecules, with no correction. The quench is many orders of magnitude faster than any real melt's, and the glass has no hydrogen or pores, so a deposited film may be denser or lighter. This composition may crystallise, unmix or lose nitrogen when it is really melted.", "check_against_measurements": "None of these values has been checked against measurements.", "atoms_in_the_cell": {"Al": 9, "N": 12, "O": 38, "Sc": 3, "Si": 19}, "shows_crystalline_order": false, "formation_energy_ev_per_atom": -2.516, "r2scan_gap_ev": 2.97, "hse06_gap_ev": 4.164, "relaxation": {"converged": true, "steps": 7, "energy_change_ev": -0.14, "largest_force_left_ev_per_angstrom": 0.045}, "structure_from_the_learned_potential": {"cubic_cell_side_angstrom": 10.084, "positions_angstrom": {"Al": [[3.719, 0.841, 0.088], [3.301, 2.158, 6.046], [8.69, 8.765, 5.053], [8.317, 1.405, 8.744], [7.229, 2.502, 3.392], [0.885, 4.532, 1.783], [0.601, 4.125, 4.655], [0.6, 3.622, 9.175], [6.322, 8.764, 9.667]], "N": [[4.839, 3.305, 6.428], [8.437, 1.213, 3.063], [3.313, 2.361, 4.112], [7.481, 2.577, 7.652], [8.952, 4.159, 9.632], [6.048, 7.312, 8.494], [7.899, 9.676, 9.024], [7.195, 3.451, 4.991], [6.366, 5.877, 5.902], [9.244, 5.335, 4.525], [8.667, 5.032, 7.079], [8.348, 7.837, 6.677]], "O": [[1.971, 4.22, 5.72], [9.879, 3.219, 1.771], [7.972, 1.873, 0.361], [9.325, 0.192, 5.441], [9.553, 7.267, 8.728], [4.658, 9.901, 3.938], [6.382, 1.001, 5.696], [3.657, 5.822, 6.672], [3.975, 4.221, 1.93], [1.807, 4.474, 3.27], [4.407, 4.931, 4.234], [3.955, 0.534, 6.304], [0.932, 6.527, 6.62], [4.793, 9.503, 0.084], [2.273, 0.47, 9.32], [4.05, 5.231, 9.521], [0.889, 0.221, 3.484], [0.166, 2.517, 4.638], [0.072, 6.029, 1.956], [1.559, 4.646, 8.2], [9.838, 7.908, 3.769], [5.926, 6.186, 0.804], [6.919, 8.757, 1.385], [7.68, 6.568, 2.788], [1.868, 1.764, 7.011], [3.531, 0.706, 1.881], [5.651, 2.014, 2.839], [0.073, 1.899, 8.813], [4.081, 2.536, 9.942], [0.274, 9.644, 7.848], [9.99, 9.057, 1.393], [2.222, 8.197, 2.546], [5.266, 7.366, 2.95], [7.355, 3.827, 2.052], [6.442, 4.683, 8.772], [1.884, 3.961, 0.437], [7.28, 8.759, 4.061], [5.659, 8.544, 6.12]], "Sc": [[8.425, 0.129, 1.379], [4.011, 8.737, 2.099], [5.858, 5.289, 2.483]], "Si": [[4.277, 1.305, 3.22], [9.042, 8.747, 8.191], [9.268, 6.392, 3.223], [7.865, 4.91, 5.52], [4.841, 4.945, 5.9], [9.72, 1.108, 4.157], [1.248, 0.857, 8.164], [8.494, 3.327, 0.969], [2.084, 5.344, 6.873], [5.58, 5.895, 9.357], [3.338, 3.912, 3.487], [0.792, 8.889, 2.709], [6.512, 7.357, 6.837], [3.549, 3.963, 0.306], [6.419, 2.558, 6.28], [5.185, 9.973, 5.558], [7.874, 4.122, 8.312], [9.503, 6.502, 7.268], [6.768, 7.949, 2.803]]}}, "structure_relaxed_by_dft": {"cubic_cell_side_angstrom": 10.084, "positions_angstrom": {"Al": [[3.716, 0.834, 0.086], [3.308, 2.141, 6.077], [8.654, 8.779, 5.041], [8.305, 1.412, 8.745], [7.25, 2.47, 3.403], [0.876, 4.556, 1.749], [0.595, 4.115, 4.641], [0.587, 3.618, 9.135], [6.324, 8.782, 9.654]], "N": [[4.845, 3.304, 6.425], [8.491, 1.206, 3.084], [3.34, 2.362, 4.132], [7.48, 2.57, 7.633], [8.941, 4.163, 9.615], [6.053, 7.299, 8.508], [7.89, 9.68, 8.988], [7.202, 3.447, 4.984], [6.363, 5.876, 5.902], [9.234, 5.316, 4.486], [8.67, 5.03, 7.061], [8.354, 7.831, 6.66]], "O": [[1.98, 4.265, 5.681], [9.87, 3.242, 1.768], [7.962, 1.882, 0.37], [9.278, 0.198, 5.472], [9.548, 7.266, 8.712], [4.618, 9.913, 3.967], [6.347, 1.021, 5.657], [3.661, 5.819, 6.699], [3.99, 4.191, 1.938], [1.793, 4.465, 3.242], [4.398, 4.942, 4.241], [3.949, 0.508, 6.375], [0.927, 6.544, 6.598], [4.781, 9.487, 0.088], [2.261, 0.46, 9.342], [4.064, 5.236, 9.547], [0.936, 0.195, 3.591], [0.168, 2.509, 4.714], [0.08, 6.062, 1.949], [1.545, 4.651, 8.167], [9.818, 7.917, 3.78], [6.003, 6.084, 0.803], [6.927, 8.744, 1.355], [7.681, 6.577, 2.794], [1.873, 1.792, 7.048], [3.537, 0.703, 1.891], [5.684, 1.959, 2.832], [0.071, 1.89, 8.822], [4.072, 2.532, 9.919], [0.291, 9.631, 7.837], [9.996, 9.134, 1.433], [2.202, 8.184, 2.53], [5.264, 7.374, 2.9], [7.349, 3.825, 2.06], [6.412, 4.654, 8.711], [1.883, 3.964, 0.42], [7.279, 8.796, 3.999], [5.693, 8.567, 6.144]], "Sc": [[8.403, 0.155, 1.411], [3.973, 8.764, 2.143], [5.887, 5.258, 2.497]], "Si": [[4.286, 1.314, 3.221], [9.051, 8.755, 8.178], [9.273, 6.406, 3.216], [7.867, 4.909, 5.499], [4.837, 4.936, 5.905], [9.753, 1.099, 4.204], [1.247, 0.852, 8.175], [8.485, 3.337, 0.961], [2.078, 5.367, 6.85], [5.599, 5.869, 9.352], [3.327, 3.913, 3.5], [0.786, 8.917, 2.745], [6.526, 7.358, 6.843], [3.552, 3.951, 0.307], [6.416, 2.555, 6.269], [5.167, 9.981, 5.58], [7.871, 4.117, 8.29], [9.503, 6.504, 7.254], [6.768, 7.95, 2.77]]}}, "run_times": ["a learned potential's quench at 7 K/ps in LAMMPS, 4 melts to a run, 4 runs (397 to 402 atoms): 4,277 to 4,313 s each on 4 vCPUs (AMD EPYC).", "a learned potential's quench of 6 small cells in LAMMPS (81 atoms): 278 s on 4 vCPUs (AMD EPYC).", "r²SCAN relaxation, 6 runs (81 atoms): 20 to 55 s each on 16 vCPUs (AMD EPYC).", "r²SCAN single point, 6 runs (81 atoms): 8 to 11 s each on 16 vCPUs (AMD EPYC).", "HSE06 single point, 6 runs (81 atoms): 11 to 67 s each on 16 vCPUs (AMD EPYC, Intel Xeon)."]}